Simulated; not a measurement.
{"formula": "Ba3Cu11", "space_group": "Immm", "property": "Bader charges", "method": {"name": "r²SCAN, with Bader's analysis of the density", "program": "our DFT code", "known_error": "In our tests on over 100 crystals, our DFT code's and VASP's mean charges of an element differed by 0.01 e in the median, and by about 0.3 e at most, in perchlorates, where our DFT code's match a calculation with all the electrons."}, "notes": ["Sites are numbered by element in the order of the structure's list, and are given only where an element's atoms differ by 0.05 e or more.", "A Bader charge is not an oxidation state: in a salt it's usually smaller, and in an alloy it also counts how the atoms share the space.", "Our own script averages the atoms' charges, and gives any maximum of the density on a bond between two like atoms of a non-metal or metalloid to those atoms.", "Electrons between the atoms, as in an electride, count as an atom's unless the density has a maximum there."], "caution": "The crystal's structure or ground state is in some doubt; see the notes after the results.", "structure": {"cell": {"a": 4.184, "b": 10.46, "c": 12.37}, "sites": [["Ba", "2a", 0, 0, 0], ["Ba", "4i", 0, 0, 0.3038], ["Cu", "2d", 0.5, 0, 0.5], ["Cu", "4h", 0, 0.2269, 0.5], ["Cu", "8l", 0, 0.2855, 0.1018], ["Cu", "8l", 0, 0.2859, 0.3035]], "relaxed_in": "r²SCAN", "starting_structure": "a guess, made by putting other elements into a known structure and scaling its cell"}, "values": {"mean_charges_e": {"Ba": 1.17, "Cu": -0.32}, "charges_of_unlike_sites_e": {"Ba1": 1.21, "Ba2": 1.15, "Cu1": -0.3, "Cu2": -0.25, "Cu3": -0.29, "Cu4": -0.38}, "mean_basin_volumes_Å3": {"Ba": 27.0, "Cu": 17.3}}, "ground_state": {"method": "r²SCAN", "program": "our DFT code", "energy_above_hull_meV_per_atom": 43, "magnetic_order": "none"}, "notes_on_the_results": {"notes": ["The remaining notes are on the crystal's structure and ground state.", "The crystal's relaxation moved far from the starting structure."]}, "run_times": {"this_property": ["Our DFT code, r²SCAN single point with Bader charges (14 atoms, 324 k-points): 19 s on 16 vCPUs (AMD EPYC)."]}}